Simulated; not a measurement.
{"series": "Wet etching by HF with H₃O⁺, with 3 further water molecules: Si(OSiH₃)–OSiH₃, with OH or F on the centre", "what_changes": "the number of F groups on the centre", "about": "These values are gathered from the members' own records, and the series may have further members that aren't given here. A pair of members is compared in the methods that have both. The methods disagree on it if two put it in opposite orders, each by more than any stated margin, and it's otherwise too close to tell if one is within that margin. Signs are counted likewise. A percentage is null where the mean size is within the margin. Agreement between methods doesn't show that they're right.", "quantities": [{"quantity": "the free-energy barrier at 25 °C, in kJ/mol, as the largest rise from the separate reactants, their complex or an intermediate", "methods_and_checks": ["Each cluster is a free molecule, whose name gives the bond that breaks after a dash, or as atoms 1 and 2 of its SMILES, and one step's rate isn't a film's etch rate. The functionals' values are def2-TZVPD single points by PySCF 2.15.1, in SMD water unless another continuum is named, on B3LYP-D4's structures, which a learned potential proposed, and with B3LYP-D4's vibrations. Any CCSD(T) is Psi4 1.11's DLPNO, with MP2's correction to the basis limit and ωB97M-V's solvation. The separate reactants are the cluster alone, and the etchant with its waters, each at 1 mol/L but for water, which is pure. Every method's barrier is along the path whose top is the lowest found by ωB97M-V, though it may start from a minimum beside that path, and every method's highest free energy is on that same path, which needn't be the lowest by the other methods. These calculations missed their check against measurements. ωB97M-V's barriers are 13 kJ/mol (17%) off on average for molecules in water, and order 49 of 53 clearly different pairs rightly, but its differences are about as far off as the measured ones are large. Against films' etch rates it's 27 kJ/mol (30%) off for Si, Ge and their compounds, and 44 (54%) too low for metals' oxides. It orders only 24 of 35 clear pairs of films rightly, and wrongly makes nitride faster than silica in dilute HF, and Ge slower than Si in H₂O₂.", "The etchant's parts start together, and the cost of bringing them together from a dilute bath is left out."], "members": [{"member": "Si(OSiH₃)(OH)₂–OSiH₃", "note": "Associative. Its zero leaves out the coming together of HF and H₃O⁺ from a dilute bath, whose free energy is +21 kJ/mol by ωB97M-V at 1 mol/L, from three waters round each.", "ωB97M-V": 67.7, "PBE0-D3(BJ)": 72.6, "r²SCAN-D4": 63.9, "LC-ωPBE-D3(BJ)": 72.7, "CCSD(T)": 78.1, "ωB97M-V in C-PCM": 78.0}, {"member": "Si(OSiH₃)(OH)F–OSiH₃", "note": "Associative. Its zero leaves out the coming together of HF and H₃O⁺ from a dilute bath, whose free energy is +21 kJ/mol by ωB97M-V at 1 mol/L, from three waters round each.", "ωB97M-V": 52.8, "PBE0-D3(BJ)": 59.9, "r²SCAN-D4": 52.4, "LC-ωPBE-D3(BJ)": 58.9, "CCSD(T)": 62.4, "ωB97M-V in C-PCM": 69.6}, {"member": "Si(OSiH₃)F₂–OSiH₃", "note": "Associative. Its zero leaves out the coming together of HF and H₃O⁺ from a dilute bath, whose free energy is +21 kJ/mol by ωB97M-V at 1 mol/L, from three waters round each.", "ωB97M-V": 47.5, "PBE0-D3(BJ)": 55.6, "r²SCAN-D4": 50.1, "LC-ωPBE-D3(BJ)": 53.2, "CCSD(T)": 59.3, "ωB97M-V in C-PCM": 70.6}], "agreement": {"margin": 4.0, "all methods": {"on_each_member's_sign": {"agree": 3, "disagree": 0}, "on_each_pair's_order": {"agree": 2, "disagree": 0, "too_close_to_tell": 1}}, "PBE0-D3(BJ) against ωB97M-V": {"on_each_member's_sign": {"agree": 3, "disagree": 0}, "on_each_pair's_order": {"agree": 3, "disagree": 0}, "mean_difference": 6.7, "mean_absolute_difference_as_percent_of_the_mean_size": 12.0, "mean_absolute_difference_in_changes_between_members_as_percent_of_their_mean_size": 15.8}, "r²SCAN-D4 against ωB97M-V": {"on_each_member's_sign": {"agree": 3, "disagree": 0}, "on_each_pair's_order": {"agree": 2, "disagree": 0, "too_close_to_tell": 1}, "mean_difference": -0.533, "mean_absolute_difference_as_percent_of_the_mean_size": 4.0, "mean_absolute_difference_in_changes_between_members_as_percent_of_their_mean_size": 31.7}, "LC-ωPBE-D3(BJ) against ωB97M-V": {"on_each_member's_sign": {"agree": 3, "disagree": 0}, "on_each_pair's_order": {"agree": 3, "disagree": 0}, "mean_difference": 5.6, "mean_absolute_difference_as_percent_of_the_mean_size": 10.0, "mean_absolute_difference_in_changes_between_members_as_percent_of_their_mean_size": 5.4}, "CCSD(T) against ωB97M-V": {"on_each_member's_sign": {"agree": 3, "disagree": 0}, "on_each_pair's_order": {"agree": 2, "disagree": 0, "too_close_to_tell": 1}, "mean_difference": 10.6, "mean_absolute_difference_as_percent_of_the_mean_size": 18.9, "mean_absolute_difference_in_changes_between_members_as_percent_of_their_mean_size": 10.9}, "ωB97M-V in C-PCM against ωB97M-V": {"on_each_member's_sign": {"agree": 3, "disagree": 0}, "on_each_pair's_order": {"agree": 2, "disagree": 0, "too_close_to_tell": 1}, "mean_difference": 16.7, "mean_absolute_difference_as_percent_of_the_mean_size": 29.9, "mean_absolute_difference_in_changes_between_members_as_percent_of_their_mean_size": 63.4}}}, {"quantity": "the path's highest free energy above the separate reactants at 25 °C, in kJ/mol", "methods_and_checks": ["Each cluster is a free molecule, whose name gives the bond that breaks after a dash, or as atoms 1 and 2 of its SMILES, and one step's rate isn't a film's etch rate. The functionals' values are def2-TZVPD single points by PySCF 2.15.1, in SMD water unless another continuum is named, on B3LYP-D4's structures, which a learned potential proposed, and with B3LYP-D4's vibrations. Any CCSD(T) is Psi4 1.11's DLPNO, with MP2's correction to the basis limit and ωB97M-V's solvation. The separate reactants are the cluster alone, and the etchant with its waters, each at 1 mol/L but for water, which is pure. Every method's barrier is along the path whose top is the lowest found by ωB97M-V, though it may start from a minimum beside that path, and every method's highest free energy is on that same path, which needn't be the lowest by the other methods. These calculations missed their check against measurements. ωB97M-V's barriers are 13 kJ/mol (17%) off on average for molecules in water, and order 49 of 53 clearly different pairs rightly, but its differences are about as far off as the measured ones are large. Against films' etch rates it's 27 kJ/mol (30%) off for Si, Ge and their compounds, and 44 (54%) too low for metals' oxides. It orders only 24 of 35 clear pairs of films rightly, and wrongly makes nitride faster than silica in dilute HF, and Ge slower than Si in H₂O₂.", "The etchant's parts start together, and the cost of bringing them together from a dilute bath is left out."], "members": [{"member": "Si(OSiH₃)(OH)₂–OSiH₃", "ωB97M-V": 67.7, "PBE0-D3(BJ)": 72.6, "r²SCAN-D4": 63.9, "LC-ωPBE-D3(BJ)": 72.7, "CCSD(T)": 78.1, "ωB97M-V in C-PCM": 78.0}, {"member": "Si(OSiH₃)(OH)F–OSiH₃", "ωB97M-V": 52.8, "PBE0-D3(BJ)": 59.9, "r²SCAN-D4": 52.4, "LC-ωPBE-D3(BJ)": 58.9, "CCSD(T)": 62.4, "ωB97M-V in C-PCM": 69.6}, {"member": "Si(OSiH₃)F₂–OSiH₃", "ωB97M-V": 47.5, "PBE0-D3(BJ)": 55.6, "r²SCAN-D4": 50.1, "LC-ωPBE-D3(BJ)": 53.2, "CCSD(T)": 59.3, "ωB97M-V in C-PCM": 70.6}], "agreement": {"margin": 4.0, "all methods": {"on_each_member's_sign": {"agree": 3, "disagree": 0}, "on_each_pair's_order": {"agree": 2, "disagree": 0, "too_close_to_tell": 1}}, "PBE0-D3(BJ) against ωB97M-V": {"on_each_member's_sign": {"agree": 3, "disagree": 0}, "on_each_pair's_order": {"agree": 3, "disagree": 0}, "mean_difference": 6.7, "mean_absolute_difference_as_percent_of_the_mean_size": 12.0, "mean_absolute_difference_in_changes_between_members_as_percent_of_their_mean_size": 15.8}, "r²SCAN-D4 against ωB97M-V": {"on_each_member's_sign": {"agree": 3, "disagree": 0}, "on_each_pair's_order": {"agree": 2, "disagree": 0, "too_close_to_tell": 1}, "mean_difference": -0.533, "mean_absolute_difference_as_percent_of_the_mean_size": 4.0, "mean_absolute_difference_in_changes_between_members_as_percent_of_their_mean_size": 31.7}, "LC-ωPBE-D3(BJ) against ωB97M-V": {"on_each_member's_sign": {"agree": 3, "disagree": 0}, "on_each_pair's_order": {"agree": 3, "disagree": 0}, "mean_difference": 5.6, "mean_absolute_difference_as_percent_of_the_mean_size": 10.0, "mean_absolute_difference_in_changes_between_members_as_percent_of_their_mean_size": 5.4}, "CCSD(T) against ωB97M-V": {"on_each_member's_sign": {"agree": 3, "disagree": 0}, "on_each_pair's_order": {"agree": 2, "disagree": 0, "too_close_to_tell": 1}, "mean_difference": 10.6, "mean_absolute_difference_as_percent_of_the_mean_size": 18.9, "mean_absolute_difference_in_changes_between_members_as_percent_of_their_mean_size": 10.9}, "ωB97M-V in C-PCM against ωB97M-V": {"on_each_member's_sign": {"agree": 3, "disagree": 0}, "on_each_pair's_order": {"agree": 2, "disagree": 0, "too_close_to_tell": 1}, "mean_difference": 16.7, "mean_absolute_difference_as_percent_of_the_mean_size": 29.9, "mean_absolute_difference_in_changes_between_members_as_percent_of_their_mean_size": 63.4}}}]}